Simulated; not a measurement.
{"material": "F-43m CdS(110) on P-3m1 SrMg₂As₂(10-11)", "family": "junctions of semiconductors and insulators", "design": {"substrate": "SrMg2As2", "film": "CdS F-43m", "fit": 1}, "method": "One abrupt interface between two stoichiometric slabs in vacuum, at 0 K, with the film strained to the substrate. Indices are on the axes of each space group's standard setting. Each crystal was relaxed beforehand in r²SCAN+rVV10 in VASP. The learned potential PET-MAD ranked its faces and endings, and with D3 chose the arrangement, and but for magnetic metals and some other magnets set the film's thinning and inner displacements and each slab's far face, which DFT holds as they are. r²SCAN+rVV10 in our DFT code (PAW, 480 eV, dipole correction) relaxed up to 6 Å on each side of the interface, and the same atoms of each slab alone, for up to three pairs of endings. The values are those of the pair with the highest work of separation less the cost of its two cuts, which is the potential's less what the bare slabs gain in DFT. Band edges are those of the unstrained bulk crystals in HSE06, plus any spin–orbit shift from r²SCAN in VASP, lined up by the atoms' potentials in each slab's middle, and followed to the interface along any field there.", "check_against_measurements": {"summary": "The valence offsets were compared with published measurements on 103 pairs, whatever face was measured, and the conduction offsets on 40, many of them derived from measured gaps. They were 0.91 and 0.93 eV off (root mean square). Half of the valence offsets were within 0.38 eV, but 19 missed by over 1 eV, and the worst by 3.9 eV. Sorted afterwards, those with a face that is said to be made neutral by a partly filled plane, or with a warning of a field, did no better than predicting no change, and those with a gap of over 6 eV were about 1.2 eV off. The work and the dipole are unchecked. About a fifth of the library was added after this comparison: most of its magnets, ordered alloys and semimetals, every crystal of over 24 atoms, and those with Pr, Nd or a noble gas.", "properties": {"valence offset": {"bar": "missed, with a mean error in a change of 0.92 eV, against a bar of 0.35 and 1.76 for predicting no change", "least_change_taken_as_resolved": "0.95 eV"}, "conduction offset": {"bar": "missed, with a mean error in a change of 0.70 eV, against a bar of 0.35 and 1.42 for predicting no change", "least_change_taken_as_resolved": "0.95 eV"}}}, "known_limit": "Our DFT code often warns that a k-mesh, which is shifted off Γ, lacks the crystal's symmetry. For 107 bulk crystals with that warning, the HSE06 gaps were within 0.1 eV of VASP's. Its effect on the slabs is untested.", "warnings": ["Nothing tests how far the two crystals would react in time, or whether this interface could be grown. Other faces, endings or oxygen contents can give very different values."], "substrate": {"formula": "SrMg2As2", "space_group": "P-3m1", "lattice_lengths_A": [4.402, 4.402, 7.389], "face": "(10-11)", "cells_in_the_ending": 1, "outer_planes_before_relaxing": "Mg, SrAs at 0.9 Å, As at 1.2 Å, Mg at 2.0 Å", "on_the_relaxed_bare_face": "each element's outermost atom lies at a depth of 0.0 Å for Mg, 0.4 Å for As and 0.7 Å for Sr", "hse06_gap_eV": 1.86, "r2scan_rvv10_gap_without_spin_orbit_coupling_eV": 1.7, "spin_orbit_coupling_included": true, "bare_ionisation_energy_eV": 4.01, "bare_electron_affinity_eV": 2.15}, "film": {"formula": "CdS", "space_group": "F-43m", "lattice_lengths_A": [5.862, 5.862, 5.862], "face": "(110)", "cells_in_the_ending": 1, "outer_planes_before_relaxing": "CdS, CdS at 2.1 Å", "on_the_relaxed_bare_face": "each element's outermost atom lies at a depth of 0.0 Å for S and 0.6 Å for Cd", "note": "The lattice lengths are the unstrained crystal's, and the bare levels the strained film's.", "hse06_gap_eV": 2.11, "r2scan_rvv10_gap_without_spin_orbit_coupling_eV": 1.5, "spin_orbit_coupling_included": true, "bare_ionisation_energy_eV": 6.64, "bare_electron_affinity_eV": 4.53}, "fit": "6 cells of CdS(110) on 4 of SrMg₂As₂(10-11), with [1-10] along [2-1-1-3], in 146.4 Å² and 252 atoms; the film is strained by +3.8% and −3.3% in the plane and +0.3% along its normal", "values": {"valence_offset_eV": -1.09, "conduction_offset_eV": -0.84, "work_of_separation_J_per_m2": 0.65, "shortest_distance_across_A": 2.39, "interface_dipole_eV": 1.53, "alignment": "staggered (type II), with the lower conduction edge in CdS and the higher valence edge in SrMg₂As₂"}, "standard_errors": {}, "definitions": {"valence_offset_eV": "The film's valence edge less the substrate's.", "conduction_offset_eV": "The film's conduction edge less the substrate's.", "work_of_separation_J_per_m2": "The energy to part the interface into two relaxed slabs, with the film still strained.", "shortest_distance_across_A": "The shortest distance between an atom of the substrate and one of the film.", "interface_dipole_eV": "How far joining raises the film's levels against the substrate's, from where a common vacuum level puts them."}, "search": ["the learned potential PET-MAD, with D3's dispersion, relaxed 32 placings, and has a work of separation of 0.70 J/m² for this one", "SrMg₂As₂ ends, before relaxing and in one cell of its face, in Mg, SrAs at 0.9 Å, As at 1.2 Å, Mg at 2.0 Å", "CdS ends, before relaxing and in one cell of its face, in CdS, CdS at 2.1 Å"], "other_endings": [], "bonding": "shortest distance across 2.39 Å (S–Mg, the film's atom first); contacts within 1.17 times their covalent radii and 0.7 Å of both atoms' shortest: S–Mg 2.0 per nm² at 2.39–2.45 Å, Cd–As 3.4 per nm² at 2.70–2.85 Å, S–Sr 2.0 per nm² at 2.91–3.23 Å, Cd–Mg 1.4 per nm² at 3.04–3.10 Å, Cd–Sr 1.4 per nm² at 3.50–3.86 Å", "structure": {"cell_A": [[2.201, 8.314, 0.0], [-15.407, 8.314, 0.0], [0.0, 0.0, 56.0]], "symbols": "Mg As Sr As Mg Mg As Sr As Mg Mg As Sr As Mg Mg As Sr As Mg Mg As Sr As Mg Mg As Sr As Mg Mg As Sr As Mg Mg As Sr As Mg Mg As Sr As Mg Mg As Sr As Mg Mg As Sr As Mg Mg As Sr As Mg Mg As Sr As Mg Mg As Sr As Mg Mg As Sr As Mg Mg As Sr As Mg Mg As Sr As Mg Mg As Sr As Mg Mg As Sr As Mg Mg As Sr As Mg Mg As Sr As Mg Mg As Sr As Mg Mg As Sr As Mg Mg As Sr As Mg Cd S Cd S Cd S Cd S Cd S Cd S Cd S Cd S Cd S Cd S Cd S Cd S Cd S Cd S Cd S Cd S Cd S Cd S Cd S Cd S Cd S Cd S Cd S Cd S Cd S Cd S Cd S Cd S Cd S Cd S Cd S Cd S Cd S Cd S Cd S Cd S Cd S Cd S Cd S Cd S Cd S Cd S Cd S Cd S Cd S Cd S Cd S Cd S Cd S Cd S Cd S Cd S Cd S Cd S Cd S Cd S Cd S Cd S Cd S Cd S Cd S Cd S Cd S Cd S Cd S Cd S", "substrate_atoms": 120, "positions_from_the_learned_potential_A": [[-8.81, 12.61, 7.33], [-11.01, 13.91, 7.74], [-11.01, 7.93, 8.0], [-8.81, 10.17, 8.24], [-11.01, 11.42, 9.08], [-11.01, 14.32, 10.38], [-11.01, 7.33, 11.13], [-8.81, 9.64, 11.4], [-11.01, 11.94, 11.67], [-8.8, 13.24, 12.39], [-11.0, 7.78, 13.78], [-8.8, 9.08, 14.54], [-11.0, 11.38, 14.78], [-8.8, 13.69, 15.02], [-11.0, 14.99, 15.78], [-8.8, 9.53, 17.17], [-11.0, 10.83, 17.93], [-8.8, 13.13, 18.17], [-11.0, 15.44, 18.41], [-11.0, 8.42, 19.17], [-11.0, 11.28, 20.56], [-8.81, 12.55, 21.4], [-11.02, 14.89, 21.61], [-11.01, 8.86, 21.85], [-8.78, 10.1, 22.6], [-8.79, 13.01, 24.04], [-11.08, 14.32, 24.8], [-11.02, 8.23, 25.08], [-8.75, 10.47, 25.28], [-10.96, 11.84, 25.82], [-6.6, 4.29, 7.33], [-8.8, 5.59, 7.74], [-6.6, 7.93, 8.0], [-4.4, 10.17, 8.24], [-6.6, 11.42, 9.08], [-8.8, 6.01, 10.38], [-6.6, 7.33, 11.13], [-4.4, 9.64, 11.4], [-6.6, 11.94, 11.67], [-6.6, 4.93, 12.39], [-6.6, 7.78, 13.78], [-4.4, 9.08, 14.54], [-6.6, 11.38, 14.78], [-6.6, 5.38, 15.02], [-8.8, 6.68, 15.78], [-4.4, 9.53, 17.17], [-6.6, 10.83, 17.93], [-6.6, 4.82, 18.17], [-8.8, 7.12, 18.41], [-6.6, 8.42, 19.17], [-6.6, 11.28, 20.56], [-6.63, 4.28, 21.24], [-8.82, 6.56, 21.58], [-6.61, 8.84, 21.79], [-4.38, 10.15, 22.45], [-6.61, 4.73, 23.84], [-8.82, 5.9, 24.88], [-6.46, 8.17, 25.01], [-4.28, 10.55, 24.97], [-6.42, 11.68, 25.78], [-13.21, 12.61, 7.33], [-0.0, 5.59, 7.74], [-13.21, 16.25, 8.0], [-13.21, 10.17, 8.24], [-0.0, 3.1, 9.08], [-0.0, 6.01, 10.38], [-13.21, 15.64, 11.13], [-13.21, 9.64, 11.4], [-0.0, 3.62, 11.67], [-13.21, 13.24, 12.39], [-13.21, 16.09, 13.78], [-13.21, 9.08, 14.54], [-0.0, 3.07, 14.78], [-13.21, 13.69, 15.02], [0.0, 6.68, 15.78], [-13.21, 9.53, 17.17], [0.0, 2.51, 17.93], [-13.21, 13.13, 18.17], [-0.0, 7.12, 18.41], [0.0, 0.11, 19.17], [-0.0, 2.96, 20.56], [-13.19, 12.56, 21.31], [0.02, 6.59, 21.49], [-0.0, 0.58, 21.84], [-13.23, 10.17, 22.58], [-13.26, 13.13, 23.91], [0.01, 6.17, 24.52], [2.03, 8.39, 25.17], [-13.33, 10.72, 25.22], [-0.05, 3.96, 25.87], [-2.2, 4.29, 7.33], [-4.4, 5.59, 7.74], [-2.2, 7.93, 8.0], [-2.2, 1.86, 8.24], [-4.4, 3.1, 9.08], [-4.4, 6.01, 10.38], [-2.2, 7.33, 11.13], [-2.2, 1.33, 11.4], [-4.4, 3.62, 11.67], [-2.2, 4.93, 12.39], [-2.2, 7.78, 13.78], [0.0, 9.08, 14.54], [-4.4, 3.07, 14.78], [-2.2, 5.38, 15.02], [-4.4, 6.68, 15.78], [-2.2, 1.21, 17.17], [-4.4, 2.51, 17.93], [-2.2, 4.82, 18.17], [-4.4, 7.12, 18.41], [-2.2, 8.42, 19.17], [-4.4, 2.96, 20.56], [-2.2, 4.28, 21.22], [-4.4, 6.56, 21.51], [-2.17, 8.87, 21.77], [-2.21, 1.9, 22.5], [-2.16, 4.87, 23.79], [-4.35, 6.06, 24.6], [-2.13, 8.35, 24.94], [-2.19, 2.53, 25.1], [-4.45, 3.69, 25.5], [-7.97, 4.85, 48.07], [-5.3, 10.81, 48.67], [-3.97, 10.48, 46.57], [-4.31, 3.9, 46.42], [-8.36, 4.93, 44.35], [-5.39, 10.82, 44.43], [-4.0, 10.47, 42.32], [-4.32, 3.89, 42.32], [-8.4, 4.93, 40.24], [-5.42, 10.82, 40.24], [-4.0, 10.47, 38.17], [-4.32, 3.89, 38.16], [-8.4, 4.93, 36.09], [-5.42, 10.82, 36.08], [-4.0, 10.47, 34.01], [-4.32, 3.89, 34.01], [-8.38, 4.93, 31.92], [-5.37, 10.82, 31.9], [-4.13, 10.56, 29.66], [-4.33, 3.86, 29.56], [-8.56, 5.72, 27.69], [-5.96, 11.44, 28.15], [-2.47, 3.47, 48.07], [-2.0, 1.11, 48.67], [-0.67, 0.78, 46.57], [-14.21, 10.83, 46.42], [-2.86, 3.54, 44.35], [0.12, 9.43, 44.43], [-0.7, 0.77, 42.32], [-14.23, 10.82, 42.32], [-2.9, 3.54, 40.24], [0.08, 9.43, 40.24], [-0.7, 0.77, 38.17], [-14.23, 10.82, 38.16], [-2.9, 3.54, 36.09], [0.08, 9.43, 36.08], [-0.7, 0.77, 34.01], [-14.23, 10.82, 34.01], [-3.0, 3.6, 31.82], [0.01, 9.46, 31.93], [-0.7, 0.5, 30.01], [-14.27, 10.57, 29.95], [-2.67, 2.79, 27.91], [0.21, 8.69, 27.79], [-6.87, 9.01, 48.07], [-6.4, 6.66, 48.67], [-5.07, 6.32, 46.57], [-3.21, 8.06, 46.42], [-7.26, 9.09, 44.35], [-6.49, 6.66, 44.43], [-5.1, 6.31, 42.32], [-3.22, 8.04, 42.32], [-7.3, 9.09, 40.24], [-6.53, 6.66, 40.24], [-5.1, 6.31, 38.17], [-3.22, 8.04, 38.16], [-7.3, 9.09, 36.09], [-6.53, 6.66, 36.08], [-5.1, 6.31, 34.01], [-3.22, 8.04, 34.01], [-7.22, 9.05, 31.98], [-6.45, 6.62, 31.87], [-5.22, 6.37, 29.65], [-3.28, 8.07, 29.75], [-7.79, 9.66, 27.88], [-6.65, 7.34, 27.81], [-1.37, 7.62, 48.07], [-0.9, 5.27, 48.67], [0.43, 4.94, 46.57], [-13.11, 14.99, 46.42], [-1.76, 7.7, 44.35], [-0.99, 5.27, 44.43], [0.4, 4.93, 42.32], [-13.13, 14.97, 42.32], [-1.8, 7.7, 40.24], [-1.02, 5.27, 40.24], [0.4, 4.93, 38.17], [-13.13, 14.97, 38.16], [-1.8, 7.7, 36.09], [-1.02, 5.27, 36.08], [0.4, 4.93, 34.01], [-13.13, 14.97, 34.01], [-1.87, 7.73, 31.92], [-1.04, 5.29, 31.9], [0.67, 4.73, 30.08], [-12.96, 14.8, 29.71], [-1.46, 6.98, 28.47], [-0.9, 4.64, 28.06], [-11.28, 14.55, 48.07], [-10.8, 12.2, 48.67], [-9.48, 11.87, 46.57], [-7.61, 13.6, 46.42], [-11.66, 14.63, 44.35], [-10.89, 12.2, 44.43], [-9.51, 11.86, 42.32], [-7.63, 13.59, 42.32], [-11.71, 14.63, 40.24], [-10.93, 12.2, 40.24], [-9.51, 11.86, 38.17], [-7.63, 13.59, 38.16], [-11.71, 14.63, 36.09], [-10.93, 12.2, 36.08], [-9.51, 11.86, 34.01], [-7.63, 13.59, 34.01], [-11.75, 14.63, 31.92], [-10.97, 12.24, 32.02], [-9.36, 12.1, 30.07], [-9.83, 5.57, 29.92], [-11.32, 14.5, 27.62], [-11.04, 12.07, 28.2], [-12.38, 10.4, 48.07], [-11.9, 8.04, 48.67], [-10.58, 7.71, 46.57], [-8.71, 9.44, 46.42], [-12.77, 10.47, 44.35], [-11.99, 8.05, 44.43], [-10.61, 7.7, 42.32], [-8.73, 9.43, 42.32], [-12.81, 10.47, 40.24], [-12.03, 8.04, 40.24], [-10.61, 7.7, 38.17], [-8.73, 9.43, 38.16], [-12.81, 10.47, 36.09], [-12.03, 8.04, 36.08], [-10.61, 7.7, 34.01], [-8.73, 9.43, 34.01], [-12.76, 10.49, 31.99], [-12.14, 8.06, 32.08], [-10.69, 7.93, 30.08], [-8.84, 9.62, 30.13], [-12.91, 10.32, 27.87], [-11.84, 8.03, 27.85]], "relaxed_positions_A": [[-8.81, 12.61, 7.33], [-11.01, 13.91, 7.74], [-11.01, 7.93, 8.0], [-8.81, 10.17, 8.24], [-11.01, 11.42, 9.08], [-11.01, 14.32, 10.38], [-11.01, 7.33, 11.13], [-8.81, 9.64, 11.4], [-11.01, 11.94, 11.67], [-8.8, 13.24, 12.39], [-11.0, 7.78, 13.78], [-8.8, 9.08, 14.54], [-11.0, 11.38, 14.78], [-8.8, 13.69, 15.02], [-11.0, 14.99, 15.78], [-8.8, 9.53, 17.17], [-11.0, 10.83, 17.93], [-8.8, 13.13, 18.17], [-11.0, 15.44, 18.41], [-11.0, 8.42, 19.17], [-11.0, 11.28, 20.56], [-8.81, 12.55, 21.42], [-11.02, 14.89, 21.6], [-11.01, 8.86, 21.86], [-8.77, 10.1, 22.6], [-8.78, 13.0, 24.06], [-11.08, 14.32, 24.81], [-11.03, 8.23, 25.08], [-8.75, 10.46, 25.29], [-10.97, 11.84, 25.83], [-6.6, 4.29, 7.33], [-8.8, 5.59, 7.74], [-6.6, 7.93, 8.0], [-4.4, 10.17, 8.24], [-6.6, 11.42, 9.08], [-8.8, 6.01, 10.38], [-6.6, 7.33, 11.13], [-4.4, 9.64, 11.4], [-6.6, 11.94, 11.67], [-6.6, 4.93, 12.39], [-6.6, 7.78, 13.78], [-4.4, 9.08, 14.54], [-6.6, 11.38, 14.78], [-6.6, 5.38, 15.02], [-8.8, 6.68, 15.78], [-4.4, 9.53, 17.17], [-6.6, 10.83, 17.93], [-6.6, 4.82, 18.17], [-8.8, 7.12, 18.41], [-6.6, 8.42, 19.17], [-6.6, 11.28, 20.56], [-6.63, 4.28, 21.26], [-8.82, 6.56, 21.57], [-6.61, 8.84, 21.79], [-4.38, 10.14, 22.46], [-6.6, 4.72, 23.85], [-8.82, 5.91, 24.9], [-6.46, 8.18, 25.0], [-4.28, 10.55, 25.0], [-6.42, 11.68, 25.78], [-13.21, 12.61, 7.33], [-0.0, 5.59, 7.74], [-13.21, 16.25, 8.0], [-13.21, 10.17, 8.24], [-0.0, 3.1, 9.08], [-0.0, 6.01, 10.38], [-13.21, 15.64, 11.13], [-13.21, 9.64, 11.4], [-0.0, 3.62, 11.67], [-13.21, 13.24, 12.39], [-13.21, 16.09, 13.78], [-13.21, 9.08, 14.54], [0.0, 3.07, 14.78], [-13.21, 13.69, 15.02], [0.0, 6.68, 15.78], [-13.21, 9.53, 17.17], [0.0, 2.51, 17.93], [-13.21, 13.13, 18.17], [0.0, 7.12, 18.41], [0.0, 0.11, 19.17], [0.0, 2.96, 20.56], [-13.19, 12.56, 21.32], [0.02, 6.59, 21.5], [-0.0, 0.57, 21.85], [-13.22, 10.17, 22.58], [-13.27, 13.12, 23.92], [0.01, 6.16, 24.54], [2.03, 8.39, 25.15], [-13.33, 10.71, 25.23], [-0.06, 3.96, 25.88], [-2.2, 4.29, 7.33], [-4.4, 5.59, 7.74], [-2.2, 7.93, 8.0], [-2.2, 1.86, 8.24], [-4.4, 3.1, 9.08], [-4.4, 6.01, 10.38], [-2.2, 7.33, 11.13], [-2.2, 1.33, 11.4], [-4.4, 3.62, 11.67], [-2.2, 4.93, 12.39], [-2.2, 7.78, 13.78], [0.0, 9.08, 14.54], [-4.4, 3.07, 14.78], [-2.2, 5.38, 15.02], [-4.4, 6.68, 15.78], [-2.2, 1.21, 17.17], [-4.4, 2.51, 17.93], [-2.2, 4.82, 18.17], [-4.4, 7.12, 18.41], [-2.2, 8.42, 19.17], [-4.4, 2.96, 20.56], [-2.2, 4.27, 21.23], [-4.4, 6.57, 21.52], [-2.17, 8.87, 21.77], [-2.21, 1.9, 22.5], [-2.16, 4.87, 23.79], [-4.35, 6.06, 24.6], [-2.14, 8.35, 24.92], [-2.19, 2.53, 25.11], [-4.45, 3.7, 25.52], [-7.97, 4.86, 48.08], [-5.29, 10.82, 48.69], [-3.97, 10.49, 46.58], [-4.3, 3.9, 46.44], [-8.36, 4.93, 44.36], [-5.38, 10.82, 44.44], [-4.0, 10.48, 42.34], [-4.32, 3.89, 42.34], [-8.4, 4.93, 40.26], [-5.42, 10.82, 40.26], [-4.0, 10.48, 38.18], [-4.32, 3.89, 38.18], [-8.4, 4.93, 36.1], [-5.42, 10.82, 36.1], [-4.0, 10.48, 34.02], [-4.32, 3.89, 34.02], [-8.38, 4.93, 31.92], [-5.36, 10.81, 31.91], [-4.13, 10.55, 29.65], [-4.34, 3.86, 29.59], [-8.55, 5.74, 27.68], [-5.97, 11.45, 28.17], [-2.47, 3.47, 48.08], [-1.99, 1.12, 48.69], [-0.67, 0.79, 46.58], [-14.2, 10.83, 46.44], [-2.85, 3.55, 44.36], [0.12, 9.44, 44.44], [-0.69, 0.78, 42.34], [-14.22, 10.82, 42.34], [-2.9, 3.55, 40.26], [0.08, 9.43, 40.26], [-0.69, 0.78, 38.18], [-14.22, 10.82, 38.18], [-2.9, 3.55, 36.1], [0.08, 9.43, 36.1], [-0.69, 0.78, 34.02], [-14.22, 10.82, 34.02], [-2.99, 3.6, 31.82], [0.02, 9.46, 31.96], [-0.71, 0.5, 30.02], [-14.27, 10.57, 29.96], [-2.68, 2.8, 27.9], [0.21, 8.7, 27.8], [-6.87, 9.01, 48.08], [-6.39, 6.66, 48.69], [-5.07, 6.33, 46.58], [-3.2, 8.06, 46.44], [-7.26, 9.09, 44.36], [-6.48, 6.66, 44.44], [-5.1, 6.32, 42.34], [-3.22, 8.05, 42.34], [-7.3, 9.09, 40.26], [-6.52, 6.66, 40.26], [-5.1, 6.32, 38.18], [-3.22, 8.05, 38.18], [-7.3, 9.09, 36.1], [-6.52, 6.66, 36.1], [-5.1, 6.32, 34.02], [-3.22, 8.05, 34.02], [-7.21, 9.05, 31.98], [-6.45, 6.62, 31.89], [-5.21, 6.36, 29.66], [-3.28, 8.07, 29.78], [-7.81, 9.67, 27.87], [-6.64, 7.36, 27.83], [-1.37, 7.63, 48.08], [-0.89, 5.28, 48.69], [0.43, 4.94, 46.58], [-13.1, 14.99, 46.44], [-1.75, 7.71, 44.36], [-0.98, 5.28, 44.44], [0.41, 4.93, 42.34], [-13.12, 14.98, 42.34], [-1.8, 7.7, 40.26], [-1.02, 5.28, 40.26], [0.41, 4.93, 38.18], [-13.12, 14.98, 38.18], [-1.8, 7.7, 36.1], [-1.02, 5.28, 36.1], [0.41, 4.93, 34.02], [-13.12, 14.98, 34.02], [-1.87, 7.73, 31.92], [-1.04, 5.29, 31.92], [0.66, 4.73, 30.07], [-12.96, 14.8, 29.73], [-1.46, 7.0, 28.46], [-0.92, 4.65, 28.07], [-11.27, 14.56, 48.08], [-10.8, 12.2, 48.69], [-9.47, 11.87, 46.58], [-7.6, 13.6, 46.44], [-11.66, 14.63, 44.36], [-10.88, 12.21, 44.44], [-9.5, 11.86, 42.34], [-7.62, 13.59, 42.34], [-11.7, 14.63, 40.26], [-10.92, 12.21, 40.26], [-9.5, 11.86, 38.18], [-7.62, 13.59, 38.18], [-11.7, 14.63, 36.1], [-10.92, 12.21, 36.1], [-9.5, 11.86, 34.02], [-7.62, 13.59, 34.02], [-11.74, 14.62, 31.92], [-10.96, 12.24, 32.04], [-9.36, 12.1, 30.07], [-9.82, 5.58, 29.94], [-11.32, 14.52, 27.59], [-11.06, 12.09, 28.21], [-12.37, 10.4, 48.08], [-11.9, 8.05, 48.69], [-10.57, 7.71, 46.58], [-8.7, 9.45, 46.44], [-12.76, 10.48, 44.36], [-11.98, 8.05, 44.44], [-10.6, 7.7, 42.34], [-8.72, 9.43, 42.34], [-12.8, 10.48, 40.26], [-12.02, 8.05, 40.26], [-10.6, 7.7, 38.18], [-8.72, 9.43, 38.18], [-12.8, 10.48, 36.1], [-12.02, 8.05, 36.1], [-10.6, 7.7, 34.02], [-8.72, 9.43, 34.02], [-12.76, 10.49, 31.98], [-12.15, 8.06, 32.1], [-10.68, 7.93, 30.1], [-8.84, 9.63, 30.14], [-12.91, 10.31, 27.87], [-11.81, 8.03, 27.88]], "largest_force_eV_per_A": 0.035}, "run_times": ["structure search with the learned potential PET-MAD and D3 (252 atoms): 656 s on 16 vCPUs (AMD EPYC).", "r²SCAN+rVV10 potentials and edges of a bulk crystal in our DFT code, 2 runs (2 to 5 atoms): 5 to 13 s each on 16 vCPUs (AMD EPYC, Intel Xeon).", "HSE06 band edges of a bulk crystal in our DFT code, 2 runs (2 to 5 atoms): 7 to 12 s each on 16 vCPUs (AMD EPYC, Intel Xeon).", "r²SCAN+rVV10 relaxation of a slab in our DFT code, 3 runs (120 to 252 atoms): 105 to 994 s each on 16 vCPUs (AMD EPYC).", "r²SCAN+rVV10 single point of a slab in our DFT code (252 atoms): 381 s on 60 vCPUs (Intel Xeon).", "r²SCAN+rVV10 single point of a slab in our DFT code, 2 runs (120 to 132 atoms): 174 to 197 s each on 16 vCPUs (AMD EPYC, Intel Xeon)."]}